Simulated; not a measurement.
{"subject": "Segregation of Mg to the Σ5 (310)[001] symmetric tilt boundary of Rh (fcc)", "series": ["Guests at the Σ5 (310)[001] symmetric tilt boundary of Rh (fcc), in which the guest changes", "Mg at the grain boundaries of Rh (fcc), in which the boundary changes", "Mg at the Σ5 (310)[001] symmetric tilt boundary of fcc metals, in which the host changes"], "method": "Plane-wave PAW r²SCAN, at a cutoff of 450 eV, with no spin–orbit coupling, zero-point energy or entropy. The periodic cell has 152 sites and one guest for every 0.91 nm² of the boundary, 9.7 Å from its images. Its size is fixed, and its second boundary, whose atoms are held, is 11.8 Å away. The learned potential PET-MAD proposed forms at the boundary from 21 starts. r²SCAN relaxed 6 of those forms, mostly the likeliest to be lowest. The perfect crystal, in a cell of 108 sites, was searched likewise. The starts had the guest both on sites and in holes, and an atom that it replaces goes to the perfect crystal. A guest beside a vacancy wasn't tried, and a large one may lie lower there. Relaxations ran to 0.015 eV/Å, looser than the program's default, on 4 k-points with a Gaussian smearing of 0.25 eV. Each energy is a single point on 28 k-points, at a smearing of 0.15 eV, with a search for lower electronic states, extrapolated to no smearing. In those the program solves a few k-points and interpolates to the rest, which isn't its default, and the search's trials take a coarser mesh. The other cells' meshes are about as dense. The other methods are such single points on r²SCAN's lowest structures, scaled to their own volume of Rh: PBEsol (360 eV, lengths × 0.9943) and RPBE (360 eV, lengths × 1.0142). Neighbours are an element's atoms up to 1.25 times as far as its nearest. A segregation energy is a form's energy less that of the guest's lowest form in the perfect crystal, so a negative one means that the boundary binds it. Whether the guest would dissolve or precipitate isn't tested.", "known_errors": "In our tests on 14 cases in metals, twice the area moved the lowest segregation energy by 0.04 eV on average (6% of the mean size, and at most 0.20 eV), and the change in the work of separation by 0.05 eV on average (5% of the mean size, and at most 0.39 eV). Harder searches on other potentials found a form over 0.05 eV lower, in the bulk or at the boundary, in none of 40 random cases, and on the faces in 1 of 40.", "lab_check": "This sort missed its lab check, of segregation energies in metals. Differences between guests' enthalpies in one metal were off by 0.43 eV, or 139% of their measured size. The median of three of our higher-energy boundaries stood for a polycrystal. Ours is the lowest site's energy at 0 K, while a measurement is made hot, and averages over many sites.", "clean_boundary": {"method": "r²SCAN", "crystal": "fcc", "sigma": 5, "disorientation_deg": 36.87, "energy_J_m2": 1.458, "excess_volume_A": 0.35, "work_of_separation_J_m2": 4.14, "roomiest_hole_radius_A": 2.08, "roomiest_hole_radius_in_the_bulk_A": 1.9, "repeat_in_coincidence_cells": 1, "found_by": "A search of 3,467 trials on interatomic potentials, ranked by the learned PET-MAD, varied the grains' slide, the boundary's number of atoms and its repeat, at the crystal's composition. r²SCAN relaxed the lowest candidates, and this is the lowest of those that ended soundly, or the simplest that ties with it."}, "in_the_perfect_crystal": [{"form": "in place of Rh", "r²SCAN": {"site_without_the_guest": {"neighbours": "12 Rh at a mean 2.69 Å", "Voronoi_volume_A3": 13.7}, "guest_to_neighbours_A": {"Rh": [2.7, 2.7, 2.7, 2.7, 2.7, 2.7, 2.7, 2.7, 2.7, 2.7, 2.7, 2.7]}, "guest_Voronoi_volume_A3": 14.0, "largest_move_of_the_host_A": 0.02, "guest_Bader_charge_e": 1.62}}], "at_the_boundary": [{"form": "in place of Rh, 1.0 Å from the plane (the roomiest site)", "such_places_per_nm2": 8.76, "r²SCAN": {"site_without_the_guest": {"neighbours": "11 Rh at a mean 2.78 Å", "Voronoi_volume_A3": 16.0}, "guest_to_neighbours_A": {"Rh": [2.7, 2.7, 2.72, 2.72, 2.84, 2.88, 2.88, 2.9, 2.9, 3.0, 3.05, 3.29, 3.29, 3.33]}, "guest_Voronoi_volume_A3": 16.8, "largest_move_of_the_host_A": 0.11, "guest_Bader_charge_e": 1.62, "segregation_energy_eV": -0.48}}, {"form": "in place of Rh, 2.3 Å from the plane", "such_places_per_nm2": 8.76, "r²SCAN": {"site_without_the_guest": {"neighbours": "11 Rh at a mean 2.67 Å", "Voronoi_volume_A3": 14.2}, "guest_to_neighbours_A": {"Rh": [2.59, 2.59, 2.68, 2.68, 2.71, 2.72, 2.72, 2.77, 2.78, 2.78, 2.79, 3.21]}, "guest_Voronoi_volume_A3": 14.7, "largest_move_of_the_host_A": 0.06, "guest_Bader_charge_e": 1.61, "segregation_energy_eV": -0.08}}, {"form": "in place of Rh, 3.5 Å from the plane (the tightest site)", "such_places_per_nm2": 8.76, "r²SCAN": {"site_without_the_guest": {"neighbours": "12 Rh at a mean 2.68 Å", "Voronoi_volume_A3": 13.7}, "guest_to_neighbours_A": {"Rh": [2.64, 2.64, 2.68, 2.68, 2.71, 2.71, 2.73, 2.73, 2.73, 2.73, 2.77, 2.77]}, "guest_Voronoi_volume_A3": 14.1, "largest_move_of_the_host_A": 0.09, "guest_Bader_charge_e": 1.62, "segregation_energy_eV": -0.06}}, {"form": "in place of Rh, 2.9 Å from the plane", "such_places_per_nm2": 8.76, "r²SCAN": {"site_without_the_guest": {"neighbours": "12 Rh at a mean 2.69 Å", "Voronoi_volume_A3": 13.8}, "guest_to_neighbours_A": {"Rh": [2.65, 2.66, 2.69, 2.69, 2.7, 2.7, 2.7, 2.71, 2.71, 2.71, 2.77, 2.78]}, "guest_Voronoi_volume_A3": 14.0, "largest_move_of_the_host_A": 0.04, "guest_Bader_charge_e": 1.61, "segregation_energy_eV": -0.02}}, {"form": "in place of Rh, 1.8 Å from the plane", "such_places_per_nm2": 8.76, "r²SCAN": {"site_without_the_guest": {"neighbours": "10 Rh at a mean 2.64 Å", "Voronoi_volume_A3": 14.3}, "guest_to_neighbours_A": {"Rh": [2.46, 2.59, 2.64, 2.64, 2.66, 2.67, 2.7, 2.7, 2.78, 2.79]}, "guest_Voronoi_volume_A3": 14.7, "largest_move_of_the_host_A": 0.07, "guest_Bader_charge_e": 1.6, "segregation_energy_eV": 0.03}}, {"form": "in place of Rh, 0.6 Å from the plane", "such_places_per_nm2": 8.76, "r²SCAN": {"site_without_the_guest": {"neighbours": "9 Rh at a mean 2.63 Å", "Voronoi_volume_A3": 14.4}, "guest_to_neighbours_A": {"Rh": [2.47, 2.63, 2.63, 2.66, 2.67, 2.75, 2.75, 2.77, 2.77]}, "guest_Voronoi_volume_A3": 15.1, "largest_move_of_the_host_A": 0.06, "guest_Bader_charge_e": 1.58, "segregation_energy_eV": 0.07}}], "lowest_form": {"segregation_energy_eV": {"r²SCAN": -0.48, "PBEsol": -0.58, "RPBE": -0.5}, "agreement": "The methods agree on the sign. In r²SCAN, PBEsol and RPBE the boundary binds the guest. They span 0.10 eV, or 17% of the largest."}, "cohesion": {"method": "The cell is parted at the weakest cut that was found for the clean boundary (others may be as weak) by 13 Å of vacuum, with a dipole correction, and relaxed. The change in the work of separation is the guest's energy on the faces less that in its lowest form at the boundary (Rice and Wang's measure), so a positive one strengthens it and a negative one embrittles it. This is ideal brittle parting, with no plasticity, and it matters only as far as the guest gathers there. r²SCAN relaxed 3 of the potential's forms on the faces.", "lab_check": "This sort passed its lab check, of the sign of a guest's effect on cohesion in metals. Most of those measurements are loose, and the size of the change is unchecked.", "with_the_guest_in_its_lowest_form_on_or_just_under_either_face": {"form": "in place of Rh, 0.2 Å beyond the outermost plane of a face", "r²SCAN": {"site_without_the_guest": {"neighbours": "6 Rh at a mean 2.61 Å"}, "guest_to_neighbours_A": {"Rh": [2.7, 2.7, 2.75, 2.77, 2.78, 2.78]}, "largest_move_of_the_host_A": 0.05, "guest_Bader_charge_e": 1.46, "change_in_work_function_eV": -0.28, "segregation_energy_eV": -1.17}, "change_in_work_of_separation_eV_per_guest": {"r²SCAN": -0.69, "PBEsol": -0.86, "RPBE": -0.46}, "at_this_coverage": {"r²SCAN": {"J_m2": -0.12, "percent_of_the_clean_work": -2.9}}, "agreement": "The methods agree on the sign. In r²SCAN, PBEsol and RPBE it lowers the work of separation of the boundary. They span 0.40 eV, or 47% of the largest."}, "with_the_guest_left_where_that_cut_finds_it": {"form": "in place of Rh, 0.3 Å beneath the outermost plane of a face", "r²SCAN": {"site_without_the_guest": {"neighbours": "8 Rh at a mean 2.65 Å"}, "guest_off_that_site_A": 0.31, "guest_to_neighbours_A": {"Rh": [2.75, 2.76, 2.76, 2.76, 2.8, 2.81, 2.81, 2.85]}, "largest_move_of_the_host_A": 0.08, "guest_Bader_charge_e": 1.51, "change_in_work_function_eV": -0.17, "segregation_energy_eV": -0.68}, "change_in_work_of_separation_eV_per_guest": {"r²SCAN": -0.19, "PBEsol": -0.27, "RPBE": -0.07}, "at_this_coverage": {"r²SCAN": {"J_m2": -0.03, "percent_of_the_clean_work": -0.8}}, "agreement": "The methods agree on the sign. In r²SCAN, PBEsol and RPBE it lowers the work of this parting, which isn't the easiest. They span 0.20 eV, or 74% of the largest."}}, "structure": {"about": "The lowest form at the boundary, relaxed in r²SCAN, in Å, from the guest outwards. The boundary is normal to z.", "cell": [[7.601, 6.009, 0.0], [-7.601, 6.009, 0.0], [0.0, 0.0, 23.541]], "atoms": "Mg 0.00 0.00 0.00; Rh -1.97 1.29 1.32; Rh 1.98 1.29 1.32; Rh -1.95 -1.89 0.14; Rh 1.95 -1.89 0.14; Rh 0.00 -2.37 -1.56; Rh -1.93 1.86 -1.05; Rh 1.93 1.86 -1.05; Rh -1.89 -0.56 -2.12; Rh 1.90 -0.56 -2.12; Rh 0.00 1.26 -2.72; Rh 0.00 0.75 2.95; Rh -1.90 -1.06 2.47; Rh 1.90 -1.06 2.47; Rh 0.00 -2.85 1.71; Rh 0.00 3.14 1.72; Rh -3.79 0.06 -0.27; Rh 3.80 0.06 -0.26; Rh 0.00 3.65 -1.53; Rh 0.00 -1.13 -3.95; Rh 0.00 -1.65 4.19; Rh -1.91 4.18 0.14; Rh 1.92 4.18 0.14; Rh -1.90 -4.17 -1.07; Rh 1.90 -4.17 -1.07; Rh -3.80 -2.34 -1.58; Rh 3.80 -2.34 -1.58; Rh -1.90 2.54 3.60; Rh 1.90 2.54 3.60; Rh -3.80 1.27 -2.77; Rh -1.90 -2.93 -3.39; Rh 3.80 1.26 -2.77; Rh 1.90 -2.93 -3.39; Rh -3.82 0.74 3.02; Rh 3.82 0.74 3.02; Rh -1.89 3.07 -3.40; Rh 1.89 3.07 -3.40; Rh -1.89 0.66 -4.54; Rh 1.89 0.66 -4.54; Rh 3.79 -2.84 1.78; Rh -3.79 -2.84 1.78; Rh -1.89 0.14 4.83; Rh 1.90 0.14 4.83; Rh -1.89 -3.47 3.58; Rh 1.89 -3.47 3.58; Rh 0.00 -4.76 -2.77; Rh -3.80 -1.13 -3.97; Rh 3.81 -1.13 -3.98; Rh 0.00 2.48 -5.17; Rh 0.00 1.93 5.42; Rh -3.80 -1.66 4.21; Rh 3.80 -1.66 4.21; Rh 0.00 -5.94 -0.25; Rh -5.69 1.25 1.30; Rh 5.70 1.25 1.30; Rh 0.00 4.34 4.21; Rh 0.00 -5.27 2.99; Rh -5.70 -0.56 -2.14; Rh 5.70 -0.56 -2.14; Rh 0.00 -3.54 -5.16; Rh 0.00 4.87 -3.96; Rh -5.70 -1.07 2.49; Rh 5.70 -1.07 2.49; Rh -1.89 -1.72 -5.78; Rh 1.90 -1.72 -5.78; Rh 0.00 0.07 -6.36; Rh 0.00 -0.48 6.61; Rh -1.89 -2.29 5.99; Rh 1.90 -2.29 5.99; Rh 0.00 -4.08 5.41; Rh -3.79 2.47 -5.16; Rh 3.80 2.47 -5.16; Rh -3.80 1.93 5.42; Rh 3.81 1.93 5.42; Rh -1.90 3.72 6.00; Rh 1.90 3.72 6.00; Rh -5.70 0.66 -4.55; Rh 5.70 0.66 -4.55; Rh -3.79 0.07 -6.37; Rh 3.80 0.07 -6.36; Rh -1.90 1.87 -6.94; Rh 1.90 1.87 -6.94; Rh -1.90 4.29 -5.78; Rh 1.91 4.29 -5.79; Rh -5.70 0.14 4.84; Rh 5.71 0.14 4.84; Rh -1.90 1.32 7.23; Rh 1.90 1.32 7.23; Rh -3.80 -0.48 6.61; Rh 3.80 -0.48 6.61; Rh 0.00 -2.33 -7.56; Rh -1.90 -4.14 -6.94; Rh 1.91 -4.14 -6.94; Rh 0.00 -2.90 7.81; Rh 0.00 3.68 -7.56; Rh 0.00 3.11 7.81; Rh -1.89 -0.51 -8.19; Rh 1.90 -0.51 -8.19; Rh 0.00 5.53 6.62; Rh -1.90 -1.10 8.39; Rh 1.90 -1.11 8.38; Rh 0.00 -5.94 -6.36; Rh -3.80 -2.33 -7.57; Rh 3.80 -2.33 -7.56; Rh 0.01 1.28 -8.78; Rh 0.00 0.70 9.01; Rh -3.80 -2.90 7.81; Rh 3.80 -2.90 7.81; Rh -5.70 1.32 7.24; Rh 5.70 1.32 7.24; Rh -3.80 1.28 -8.78; Rh 3.81 1.28 -8.78; Rh -3.80 0.70 9.02; Rh 3.80 0.70 9.02; Rh -1.90 -2.91 -9.28; Rh 1.91 -2.91 -9.28; Rh -1.90 3.10 -9.28; Rh 1.91 3.10 -9.28; Rh 0.00 -4.73 -8.78; Rh -5.69 -0.51 -8.19; Rh 5.71 -0.51 -8.19; Rh 0.00 -1.12 -10.06; Rh -1.90 2.51 9.64; Rh 1.91 2.51 9.64; Rh -5.70 -1.10 8.39; Rh 5.70 -1.10 8.39; Rh 0.00 -1.71 10.23; Rh -1.90 -3.50 9.64; Rh 1.90 -3.50 9.64; Rh 0.00 -5.31 9.02; Rh -1.90 0.78 -10.46; Rh 1.91 0.78 -10.46; Rh -3.80 -1.12 -10.06; Rh 3.81 -1.12 -10.06; Rh -1.90 0.09 10.73; Rh 1.91 0.09 10.73; Rh -3.80 -1.71 10.23; Rh 3.80 -1.71 10.23; Rh 0.00 4.30 10.23; Rh 0.01 4.89 -10.06; Rh 0.00 1.88 11.51; Rh -5.70 0.78 -10.46; Rh 5.71 0.78 -10.46; Rh -1.90 -2.22 -11.63; Rh 1.91 -2.22 -11.63; Rh -5.70 0.09 10.73; Rh 5.71 0.09 10.73; Rh 0.01 -4.13 11.51; Rh -3.80 1.88 11.51; Rh 3.81 1.88 11.51; Rh -1.90 3.79 -11.63; Rh 1.91 3.79 -11.63"}, "run_times": ["relaxations with the learned potential PET-MAD, which propose the guest's sites, 3 runs (108 to 152 atoms): 86 to 167 s each on 16 vCPUs (AMD EPYC, Intel Xeon).", "r²SCAN relaxation, 11 runs (108 to 152 atoms): 100 to 716 s each on 8 vCPUs (AMD EPYC, Intel Xeon).", "r²SCAN single point, with a search for lower electronic states, in the DFT code, 2 runs (108 to 152 atoms): 33 to 50 s each on one H200.", "r²SCAN single point, with a search for lower electronic states, in the DFT code, 8 runs (108 to 152 atoms): 465 to 3,318 s each on 16 vCPUs (AMD EPYC, Intel Xeon).", "PBEsol stresses of the perfect crystal, for its lattice, in the DFT code (1 atoms): 6 s on 16 vCPUs (AMD EPYC).", "PBEsol single point, with a search for lower electronic states, in the DFT code, 2 runs (108 atoms): 144 to 258 s each on 8 vCPUs (AMD EPYC).", "RPBE stresses of the perfect crystal, for its lattice, in the DFT code (1 atoms): 5 s on 16 vCPUs (AMD EPYC).", "RPBE single point, with a search for lower electronic states, in the DFT code, 2 runs (108 atoms): 247 to 452 s each on 8 vCPUs (AMD EPYC).", "PBEsol single point, with a search for lower electronic states, in the DFT code, 3 runs (152 atoms): 404 to 1,243 s each on 16 vCPUs (AMD EPYC, Intel Xeon).", "RPBE single point, with a search for lower electronic states, in the DFT code, 3 runs (152 atoms): 365 to 681 s each on 16 vCPUs (AMD EPYC).", "r²SCAN relaxation, 3 runs (152 atoms): 291 to 810 s each on 16 vCPUs (AMD EPYC, Intel Xeon).", "r²SCAN relaxation, 2 runs (152 to 153 atoms): 18 to 24 s each on one H100.", "r²SCAN single point, with a search for lower electronic states, in the DFT code, 3 runs (152 to 153 atoms): 128 to 275 s each on one H100.", "PBEsol single point, with a search for lower electronic states, in the DFT code (152 atoms): 39 s on one H200.", "RPBE single point, with a search for lower electronic states, in the DFT code (152 atoms): 33 s on one H200.", "PBEsol single point, with a search for lower electronic states, in the DFT code (152 atoms): 34 s on one H100.", "RPBE single point, with a search for lower electronic states, in the DFT code (152 atoms): 40 s on one H100."]}